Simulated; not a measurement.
{"formula": "RbCr3Se3", "space_group": "P6_3/m", "property": "effective masses", "method": {"name": "r²SCAN without spin–orbit coupling or phonons, as the bare bands' conductivity masses, averaged over each edge's carriers at 300 K", "program": "The DFT code and BoltzTraP2 26.3.1", "known_error": "We have no test on magnets or on bands as narrow as its holes', whose masses depend strongly on the functional, and whose real carriers often hop as small polarons."}, "notes": ["A carrier's mass is the harmonic mean over directions.", "The distance to the next band is the least at one k-point, among the states within 0.1 eV of the edge.", "The moments are held in their order, which a real crystal may have lost at 300 K. Another order, even of nearly the same energy, can halve or double a heavy mass.", "The remaining notes are on the crystal's structure and ground state.", "r²SCAN can choose the wrong magnetic order, or give one to a crystal that really has none."], "caution": "Some of these results are doubtful; see the notes after them.", "structure": {"cell": {"a": 9.325, "c": 4.532}, "sites": [["Rb", "2c", "1/3", "2/3", 0.25], ["Cr", "6h", 0.033, 0.2005, 0.25], ["Se", "6h", 0.338, 0.2817, 0.25]], "relaxed_in": "r²SCAN", "starting_structure": "a guess, made by putting other elements into another crystal's structure, and relaxing or resizing it with learned potentials"}, "values": {"electron_mass_mₑ": 1.1, "electron_masses_by_direction_mₑ": {"in the ab plane": 6.4, "along c": 0.41}, "electron_density_of_states_mass_mₑ": 3.3, "effective_density_of_conduction_states_at_300_K_per_cm3": 1.5e+20, "conduction_bottom_at": "M", "distance_to_the_next_conduction_band_of_its_spin_eV": 0.03, "hole_mass_mₑ": 6.4, "hole_masses_by_direction_mₑ": {"in the ab plane": 36, "along c": 2.4}, "hole_density_of_states_mass_mₑ": 9.3, "effective_density_of_valence_states_at_300_K_per_cm3": 7.1e+20, "valence_top_at": "M", "distance_to_the_next_valence_band_of_its_spin_eV": 0.03}, "ground_state": {"method": "r²SCAN", "program": "dft", "energy_above_hull_meV_per_atom": 0, "magnetic_order": "antiferromagnetic"}, "notes_on_the_results": {"notes": ["The gap of these bands, 0.88 eV, is well under HSE06's, 1.66, but HSE06 can overstate the gaps of such compounds, so either may be the nearer.", "The remaining notes are on the crystal's structure and ground state.", "Without a U, the gap in r²SCAN of a compound with moments on an open d shell can be several times too narrow."]}, "run_times": {"this_property": ["r²SCAN single point with band energies, 5 runs (14 atoms, 128 k-points, spin-polarised): from 29 s (bands at 25 k-points) to 2.2 min (bands at 320 k-points) on 16 vCPUs, summing to 6.8 min.", "BoltzTraP2, band interpolation and Boltzmann transport (14 atoms, 16 bands, 348 irreducible k-points): 5 s on 4 vCPUs (AMD EPYC).", "Together these used 1.8 vCPU-hours."]}}